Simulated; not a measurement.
{"formula": "Rb2TeSe2", "space_group": "Imm2", "property": "orbital make-up of the electronic states", "method": {"name": "r²SCAN+rVV10, with Löwdin's projections of the states", "program": "our DFT code", "known_error": "In our tests on 61 crystals, our DFT code and VASP agreed within 0.05 eV on a centre and 1 point on a share nine times in ten, but another choice of orbitals often changes a share by 10 to 60% of itself, and typically moves a centre by 0.1 eV, or by 0.3 for an early metal's d and 0.7 for a metal's p."}, "notes": ["Our DFT code projects the states on free atoms' orbitals, made orthogonal by Löwdin's method, and our own script averages over energy, so counts and shares are approximate.", "A shell's centre is the mean energy of the middle 80% of its filled states, over all its element's atoms, and its marks are the means around their 10% and 90% points. Its count includes its share of the bonds, so a formally empty shell has one too.", "Energies are from the valence-band top, and states are counted down to −17 eV. A shell may have gaps between its marks, so its centre is a mean and needn't be a level. Weight in a distant band can pull a mark far out, and the centre too.", "The shares of the highest filled and the lowest empty state are means over any states that are degenerate with them. Those within 0.3 eV can differ, since a flatter band nearby can outweigh that state.", "The rest of the states lies in shells that aren't named, such as most elements' outer s, or in no orbital, as between the atoms. Most metals' empty p shells aren't projected on, so their neighbours' counts and shares take in part of that weight.", "These states are calculated without spin–orbit coupling, which would split Rb 4p, Se 4p and Te 5p.", "The remaining notes are on the crystal's structure and ground state.", "Without spin–orbit coupling, a narrow gap in r²SCAN+rVV10 of a compound of Sb, Te, Hg or Tl can be too wide as well as too narrow."], "caution": "The crystal's structure or ground state is in some doubt; see the notes after the results.", "structure": {"cell": {"a": 7.982, "b": 10.022, "c": 4.144}, "sites": [["Rb", "4d", 0, 0.3003, 0], ["Te", "2a", 0, 0, 0.4885], ["Se", "4c", 0.2472, 0, 0.0058]], "relaxed_in": "r²SCAN+rVV10", "starting_structure": "a guess, made by putting other elements into another crystal's structure, and relaxing or resizing it with learned potentials"}, "values": {"filled_shells": {"Rb 4p": {"electrons_per_atom": 6.0, "centre_eV": -11.27, "lower_mark_eV": -11.5, "upper_mark_eV": -11.1}, "Te 5s": {"electrons_per_atom": 1.9, "centre_eV": -11.05, "lower_mark_eV": -13.7, "upper_mark_eV": -5.4}, "Te 5p": {"electrons_per_atom": 3.9, "centre_eV": -3.13, "lower_mark_eV": null, "upper_mark_eV": -0.6}, "Se 4p": {"electrons_per_atom": 4.9, "centre_eV": -2.07, "lower_mark_eV": -4.6, "upper_mark_eV": -0.8}}, "shares_within_0.3_eV_of_the_valence_band_top_percent": {"Se 4p": 51, "Te 5p": 45, "the rest": 4}, "shares_within_0.3_eV_of_the_conduction_band_bottom_percent": {"Te 5p": 47, "Se 4p": 29, "the rest": 23}, "shares_of_the_highest_filled_state_percent": {"Se 4p": 50, "Te 5p": 47, "the rest": 3}, "shares_of_the_lowest_empty_state_percent": {"Te 5p": 48, "Se 4p": 23, "the rest": 28}}, "ground_state": {"method": "r²SCAN+rVV10", "program": "our DFT code", "energy_above_hull_meV_per_atom": 20, "magnetic_order": "none"}, "notes_on_the_results": {"notes": ["Part of Te 5p lies far down, among the s bands, which pull its lower mark down to −6.8 eV, so that isn't given as a value.", "The highest energy at which Rb 4p holds most of the states is −11.03 eV, with no empty range between that and the next filled states.", "The remaining notes are on the crystal's structure and ground state.", "The crystal lies 20 meV per atom above another structure of this formula, one from our own calculations in space group Cmc2_1."]}, "run_times": {"this_property": ["Our DFT code, r²SCAN+rVV10 single point with density of states (5 atoms, 8×8×8 k-mesh, 15×15×15 k-mesh for the density of states): 37 s on 16 vCPUs (Intel Xeon)."]}}